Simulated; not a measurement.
{"material": "amorphous Ga₁₂Ge₇Te₈₁", "family": "chalcogenide glasses", "design": {"Ge": 7, "As": 0, "Sb": 0, "Si": 0, "Ga": 12, "chalcogens": {"Te": 100}}, "nominal_atomic_percent": {"Ga": 12, "Ge": 7, "Te": 81.0}, "method": "One small cell of this glass, which a learned potential quenched from the melt. r²SCAN-D3 in the DFT code relaxed the atoms without spin, in a cell whose volume the potential had set, and HSE06 was run on the result. A gap lies between a cell's highest filled and lowest empty levels at Γ. The gap without tail states leaves about four orbitals per hundred atoms out of each band. The formation energy is from the elements' crystals, with no correction. The quench is many orders of magnitude faster than any real melt's, and the glass has no hydrogen or pores, so a deposited film may be denser or lighter. This composition may crystallise or unmix when it is really melted. In tests r²SCAN-D3 lowered the potential's resting cells by 20 to 75 meV/atom, so the potential's structures are approximate.", "check_against_measurements": "None of these values has been checked against measurements.", "atoms_in_the_cell": {"Ga": 10, "Ge": 6, "Te": 66}, "shows_crystalline_order": false, "formation_energy_ev_per_atom": -0.013, "r2scan_gap_ev": 0.162, "r2scan_gap_without_tail_states_ev": 0.835, "hse06_gap_ev": 0.266, "hse06_gap_without_tail_states_ev": 1.134, "relaxation": {"converged": true, "steps": 19, "energy_change_ev": -2.766, "largest_force_left_ev_per_angstrom": 0.052}, "structure_from_the_learned_potential": {"cubic_cell_side_angstrom": 14.265, "positions_angstrom": {"Ga": [[10.316, 3.069, 11.16], [1.814, 11.164, 5.974], [3.674, 4.98, 5.292], [7.777, 14.148, 3.888], [4.592, 14.222, 12.514], [8.475, 6.182, 12.519], [0.078, 2.931, 9.979], [0.812, 9.227, 12.245], [12.298, 5.198, 12.734], [13.793, 0.275, 7.585]], "Ge": [[7.483, 7.106, 2.236], [4.747, 9.204, 4.735], [6.939, 0.261, 7.0], [7.077, 6.051, 5.957], [7.42, 0.883, 10.172], [5.203, 5.561, 14.221]], "Te": [[5.428, 0.215, 4.919], [3.111, 0.659, 10.429], [4.651, 10.98, 2.779], [3.328, 4.102, 1.012], [12.534, 12.314, 7.004], [9.164, 11.375, 5.952], [5.832, 6.564, 8.186], [9.516, 5.324, 6.434], [7.243, 12.157, 0.362], [8.877, 10.118, 11.707], [4.752, 1.841, 1.711], [3.146, 14.262, 0.436], [5.218, 7.906, 1.061], [11.944, 11.846, 3.066], [14.201, 1.214, 1.843], [10.959, 3.088, 13.793], [0.493, 9.55, 4.319], [3.142, 11.369, 10.288], [6.584, 1.625, 12.527], [9.12, 9.081, 1.232], [8.027, 11.613, 3.255], [8.641, 1.468, 2.044], [4.729, 5.761, 11.682], [0.407, 3.837, 7.482], [0.521, 7.989, 0.285], [1.886, 10.755, 2.162], [5.993, 4.318, 4.35], [2.125, 0.457, 7.0], [10.793, 7.328, 13.039], [7.294, 8.423, 4.834], [0.322, 5.42, 3.614], [0.531, 5.483, 13.43], [6.736, 2.535, 8.231], [5.379, 11.72, 12.251], [1.832, 3.265, 4.394], [9.138, 3.321, 4.214], [12.039, 0.355, 3.353], [0.505, 11.299, 8.269], [9.603, 10.571, 9.07], [9.625, 13.462, 14.097], [14.103, 7.616, 8.608], [13.146, 1.308, 13.547], [10.031, 0.7, 10.199], [12.92, 8.979, 10.714], [13.524, 0.48, 10.172], [11.151, 5.931, 1.809], [11.151, 8.434, 3.047], [8.451, 4.685, 10.425], [13.451, 11.631, 0.653], [9.461, 14.205, 6.047], [11.273, 11.506, 12.884], [9.979, 7.873, 8.107], [7.695, 4.723, 0.307], [12.277, 4.605, 10.138], [2.94, 8.618, 10.822], [4.169, 10.502, 6.875], [1.716, 13.426, 4.621], [11.998, 4.101, 3.727], [2.275, 3.115, 11.364], [3.505, 5.106, 7.891], [12.32, 8.226, 6.58], [12.494, 2.336, 6.592], [6.5, 12.962, 9.033], [6.685, 7.931, 11.718], [1.246, 11.791, 12.619], [2.974, 7.316, 4.266]]}}, "structure_relaxed_by_dft": {"cubic_cell_side_angstrom": 14.265, "positions_angstrom": {"Ga": [[10.373, 2.925, 11.036], [1.938, 11.328, 6.037], [3.365, 4.905, 5.517], [7.517, 14.191, 3.868], [4.531, 0.095, 12.547], [8.778, 6.306, 12.445], [0.125, 2.713, 9.911], [1.243, 9.052, 12.493], [12.48, 5.217, 12.619], [13.713, 0.168, 7.265]], "Ge": [[7.691, 6.967, 2.312], [4.851, 9.381, 4.87], [6.778, 0.397, 7.129], [6.826, 6.103, 6.094], [7.344, 0.971, 10.271], [5.434, 5.756, 14.223]], "Te": [[5.253, 0.304, 5.08], [3.073, 0.563, 10.36], [4.842, 11.077, 2.86], [3.43, 4.438, 1.063], [12.489, 12.237, 6.501], [8.629, 11.441, 6.108], [5.173, 6.952, 7.931], [9.332, 5.376, 6.295], [7.299, 12.028, 0.071], [9.119, 10.745, 11.557], [4.121, 2.002, 2.119], [3.075, 0.032, 0.465], [5.498, 8.074, 1.112], [12.075, 11.628, 2.948], [14.131, 0.772, 1.685], [11.113, 3.091, 13.695], [1.022, 9.309, 4.365], [2.786, 11.419, 10.311], [6.35, 1.942, 12.468], [9.292, 8.992, 1.339], [7.801, 11.604, 3.358], [7.956, 1.499, 1.911], [5.125, 6.04, 11.623], [0.174, 3.88, 7.294], [1.066, 7.694, 0.412], [1.875, 10.647, 2.097], [5.594, 4.783, 4.203], [2.04, 0.367, 6.76], [11.118, 7.418, 13.068], [7.299, 8.464, 5.027], [0.419, 5.013, 3.116], [0.71, 5.359, 13.17], [6.811, 2.664, 8.341], [5.412, 11.93, 12.206], [1.57, 3.092, 4.718], [9.06, 3.334, 4.409], [11.861, 0.201, 3.068], [0.265, 11.138, 8.031], [10.269, 10.682, 9.052], [9.309, 13.908, 0.266], [0.226, 7.336, 9.032], [13.099, 1.134, 13.394], [9.95, 0.535, 10.184], [13.32, 8.884, 10.93], [13.651, 0.227, 9.908], [11.14, 5.855, 1.896], [11.239, 8.378, 3.151], [8.612, 4.717, 10.402], [12.806, 11.043, 0.289], [9.227, 14.217, 6.018], [11.266, 12.259, 12.584], [10.136, 7.891, 8.743], [7.894, 4.885, 0.263], [12.345, 4.377, 10.074], [3.319, 8.631, 10.931], [4.283, 10.733, 6.999], [1.732, 13.292, 4.339], [11.929, 3.982, 3.774], [2.286, 3.078, 11.278], [3.435, 4.856, 8.078], [12.342, 7.522, 7.197], [12.279, 2.3, 6.644], [6.387, 13.039, 9.164], [7.03, 8.091, 11.689], [1.172, 11.732, 12.576], [3.114, 7.393, 4.188]]}}, "run_times": ["a learned potential's quench at 0.5 K/ps in LAMMPS, 4 melts to a run, 4 runs (400 atoms): 5,842 to 6,575 s each on 4 vCPUs (AMD EPYC).", "a learned potential's quench of 6 small cells in LAMMPS (82 atoms): 276 s on 4 vCPUs (AMD EPYC).", "r²SCAN-D3 relaxation, 6 runs (80 to 83 atoms): 205 to 548 s each on 16 vCPUs (AMD EPYC, Intel Xeon).", "r²SCAN-D3 single point, 6 runs (80 to 83 atoms): 10 to 19 s each on 16 vCPUs (AMD EPYC, Intel Xeon).", "HSE06 single point, 6 runs (80 to 83 atoms): 30 to 163 s each on 16 vCPUs (AMD EPYC, Intel Xeon)."]}